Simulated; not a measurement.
{"property": "local vibrational modes of a defect", "host": "monoclinic ZrO₂", "formula": "ZrO2", "defect": "Hf on a site of Zr paired with N on a site of O", "symbol": "Hf_Zr–N_O", "charge": "+2", "space_group_of_the_host": "P2_1/c", "series": ["Local modes of N on a site of O paired with another defect, in monoclinic ZrO₂", "Local modes of Hf_Zr–N_O in monoclinic ZrO₂, by charge", "Local modes of Hf_Zr–N_O(+2) across hosts"], "method": "Every value is calculated by DFT, and not measured, in the plane-wave PAW program VASP 6.6.1, and is in the meta-GGA r²SCAN unless it's under another method's name. The cell has 72 sites, on the lattice of r²SCAN in our DFT code, with one mean-value k-point, a cutoff of 500 eV and the PAW files Hf_sv_GW, N_GW_new, O_GW_new and Zr_sv_GW. Its charge has a uniform background, and its forces no correction for that. Each run began with a rough one in PBEsol, from neutral atoms, whose mismatch in charge can set off a BRMIX warning there. The form and spin that it starts from were the lowest at this charge in HSE06, in a search of many sites, shapes and spins in our DFT code, on an earlier build, in which this charge is stable for some Fermi levels. That leaves out states whose carrier spreads into the host's bands. Such a search misses a lower form in about 4% of cases. r²SCAN relaxed that start, and moved the light atom (N#1) by ±0.02 Å along three axes. The other force constants began as the perfect supercell's in r²SCAN, with guessed springs for new bonds. Those that a local mode needs were then calculated, by further moves along it, until at least 95% of it lay along calculated moves. That analysis is by our own code. To compare methods, the screened hybrid HSE06 and the GGAs PBEsol and RPBE were each set to relax the defect in that cell, and to move it there along the highest of those modes, up to three (only the highest of a degenerate set), allowing for a small change in their shape. All keep that one lattice. Each method's own would change its values. There is no dispersion term, spin–orbit coupling, temperature or zero-point expansion of the lattice.", "lab_check": "For modes of heavier atoms, r²SCAN passed a check against 45 measured lines in semiconductors, with none in an oxide. It found no mode for one. Its harmonic values of the rest were 2.0% off on average and 9% at worst, and its changes between defects in one host were 8% off, with the right sign in 269 of the 270 that were over 3%. HSE06 was about 2% off, and PBEsol and RPBE 3 to 4% too low. Over both H and heavier atoms, 45 isotope shifts were 4.6% off. Most of the measured lines were read in abstracts, reviews and tables, and no mode in a gap of the host's bands was among them.", "known_error": "In 95 defects in oxides, nitrides and other crystals with wide gaps, a cell of about twice this size changed local modes by 0.5% on average and 2.6% at most, but for one that relaxed otherwise. A 2×2×2 k-mesh changed those of about 120 defects by 0.2% on average and 3% at most. Harder PAW files at 950 eV changed 115 defects' modes by 0.5% on average and 7% at most. Moving every atom changed three defects' by at most 0.2%. A mode near a band's edge can count as local in one cell and not in another, and one can be missed if it's weakly localised, above all in a gap, or if it lies mostly on a displaced neighbour. Under 1,000 cm⁻¹ HSE06's values, which come from its forces, are now and then rough. ", "definitions": "A local mode here lies outside the perfect crystal's phonon bands (over 1% above their top, or in a gap and 2.5% clear of them), and has at least 30% of its kinetic energy on the light atoms and their neighbours. The defect's other atoms may have modes of their own, which are given apart, and only where they were calculated and lie over 2% above the bands. The point group is that of the atoms within about 3 Å of the defect, to 0.05 Å. Modes that it makes degenerate are given as one, at their mean, since the cell's shape and its k-points can split them, and can lower the point group too. Wavenumbers are harmonic unless they're called anharmonic, and are for each element's commonest isotope. Whether a mode shows in infrared absorption or Raman scattering isn't calculated. A light atom's force constants and own wavenumbers are with every other atom held, along its three principal axes, and aren't lines of a spectrum. Its quartiles are those of the wavenumbers among which its kinetic energy along that axis is shared once all atoms move. Inside the host's bands these are rough, since they rest mostly on the perfect crystal's force constants, and are no sharp lines. A small v is a vacancy.", "structure_in_r²SCAN": {"shape": "One Hf lies on a 7-fold site of Zr, with 6 O at 2.06 to 2.25 Å and 1 N at 2.24 Å. One N lies 0.88 Å from a 3-fold site of O, with 1 O at 1.39 Å, 1 Zr at 2.16 Å and 1 Hf at 2.24 Å. Those two atoms are 2.24 Å apart.", "point_group": "C1", "atoms_Å": {"N#1": "0.000 0.000 0.000", "O#2": "-0.157 0.423 1.314", "Zr#3": "-1.350 1.678 -0.189", "Hf#4": "1.844 -1.161 -0.505"}, "largest_force_left_eV/Å": 0.006}, "electrons_in_r²SCAN": {"net_spin_μB": 1, "moments_in_the_atoms'_spheres_μB": {"N#1": 0.58, "O#2": 0.1}, "least_gap_within_one_spin_at_the_k_point_eV": 1.95, "energies_of_other_net_spins_above_it_unrelaxed_eV": {"3 μB": 3.93}}, "top_of_the_host's_phonon_bands_in_r²SCAN": "806 cm⁻¹, from the force constants of a perfect cell of 144 sites. Those lack the long-range field of the longest longitudinal optical waves, which may lie higher, or in a gap. Without that field a gap among the optical bands can also close, and a mode in it then isn't listed.", "local_modes": [{"r²SCAN_wavenumber_cm⁻¹": 991, "degeneracy": 1, "lies": "23% above the host's phonon bands", "motion": "It mainly stretches O#2–N#1.", "shares_of_its_kinetic_energy": {"N#1": 0.55, "O#2": 0.44}, "moves_for_a_longest_of_1": {"N#1": "0.20 -0.39 -0.90", "O#2": "-0.07 0.23 0.81"}, "changes_of_bonds_with_those_moves": {"N#1–O#2": 1.83, "N#1–Zr#3": 0.36, "N#1–Hf#4": -0.58}, "isotopes_in_r²SCAN": [{"change": "¹⁵N in place of ¹⁴N at N#1", "wavenumber_cm⁻¹": 973, "shift_cm⁻¹": -18.1}, {"change": "¹⁸O in place of ¹⁶O at O#2", "wavenumber_cm⁻¹": 967, "shift_cm⁻¹": -24.5}], "by_method_cm⁻¹": {"r²SCAN": 991, "HSE06": 1063, "PBEsol": 1009, "RPBE": 976}, "methods'_range_as_%_of_their_mean": 8.6}], "light_atoms_in_r²SCAN": [{"atom": "N#1", "neighbours_Å": {"O#2": 1.389, "Zr#3": 2.162, "Hf#4": 2.237}, "principal_axes": [{"axis": "-0.34 0.52 0.79", "force_constant_eV/Å²": 30.6, "own_wavenumber_cm⁻¹": 771, "quartiles_cm⁻¹": [250, 990, 990]}, {"axis": "-0.70 0.42 -0.57", "force_constant_eV/Å²": 17.0, "own_wavenumber_cm⁻¹": 575, "quartiles_cm⁻¹": [480, 610, 670]}, {"axis": "0.63 0.75 -0.22", "force_constant_eV/Å²": 5.66, "own_wavenumber_cm⁻¹": 331, "quartiles_cm⁻¹": [280, 330, 370]}]}], "bonds_by_method_Å": {"N#1–O#2": {"r²SCAN": 1.389, "HSE06": 1.37, "PBEsol": 1.378, "RPBE": 1.394}}, "host_crystal": {"primitive_cell_Å": ["5.1534 0.0000 -0.0098", "0.0000 5.2249 0.0000", "-0.8617 0.0000 5.2606"], "supercell_matrices": {"72 sites": [[-1, 1, 1], [-1, -1, 1], [1, 0, 2]]}}, "run_times": ["r²SCAN relaxation, force constants and local modes, in VASP, in the small cell (72 atoms): 2,838 s on 16 vCPUs (Intel Xeon).", "HSE06 relaxation and displacements, in VASP, in the small cell (72 atoms): 4,987 s on 32 vCPUs (AMD EPYC).", "PBEsol relaxation and displacements, in VASP, in the small cell (72 atoms): 842 s on 16 vCPUs (Intel Xeon).", "RPBE relaxation and displacements, in VASP, in the small cell (72 atoms): 1,290 s on 16 vCPUs (Intel Xeon).", "r²SCAN single point at another spin, in VASP, in the small cell (72 atoms): 320 s on 16 vCPUs (AMD EPYC)."]}